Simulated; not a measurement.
{"property": "migration barrier, by several methods", "host": "SiGe", "host_structure": "ordered zinc-blende", "defect": "interstitial B", "charge": 1, "unpaired_electrons": 0, "definition": "The highest point of the lowest path that was found on which the guest can travel without end in at least one direction, counted from the defect's lowest form (a form is a relaxed local minimum), at a fixed charge and spin. As for diffusion in equilibrium, the path needn't pass through that form, though a guest that starts there has to get out of it first. The guest may take a host atom's site while that atom stays beside it (within 3.3 Å for the lowest form, unless the path has a lower one, and about 4.7 Å on the way, or 0.3 Å more in the larger cell). It leaves out the energy to form the defect, and any trapping at others. That path is r²SCAN's, for travel in all three dimensions. A rough first look in r²SCAN tried the charges +3, +1 and −1, and set aside +3, for which it had no lowest form that held its carriers. This one was taken as the lowest of the rest over part of the gap. It needn't be the stable one at a given Fermi level.", "in_every_method": "The structures are r²SCAN's, in fixed supercells on the host's r²SCAN lattice, and the other methods' values are at those. A method shares the doubts of those that it builds on. There is no zero-point, thermal or spin–orbit term, and the two functionals have no added dispersion term. The values are for supercells with no spin polarisation, and a state with opposite moments on two parts of the defect can be lower. A charged cell has a uniform background, and no correction, which would nearly cancel in a barrier.", "check_against_measurements": "The measured barriers were of guests and vacancies, mostly in silicon, all under 2.1 eV, and none of a halogen. RPA+ and CCSD(T) came no nearer than r²SCAN. The search can miss a lower form or path, which no later method would mend, and a measured barrier can include trapping or be along a harder direction.", "methods": [{"method": "r²SCAN", "program": "dft", "how": "Plane-wave PAW DFT, on the host's r²SCAN lattice, with the supercell fixed and all atoms free. Forms were relaxed from many starts and joined by climbing-image elastic bands, in r²SCAN at 420 eV, in 64 sites with 2×2×2 k-points. The search then went on from its low forms and hops in 216 sites with one mean-value k-point. In all it took 144 relaxations and 109 bands in r²SCAN. r²SCAN's barrier is from single points on the deciding structures, at 520 eV with 2×2×2 k-points. Those runs were made earlier, and aren't among the times below.", "known_error": "It missed 20 measured barriers in covalent semiconductors by 0.11 eV on average (at worst 0.75 too low).", "barrier_eV": 0.67}, {"method": "HSE06", "program": "dft", "how": "r²SCAN's value, plus the change from r²SCAN to HSE06 in self-consistent single points, in 64 sites at 520 eV with 2×2×2 k-points.", "known_error": "It missed 20 measured barriers in covalent semiconductors by 0.14 eV on average (at worst 0.76 too low).", "doubts": ["Some of these results are doubtful; see the notes after them."], "barrier_eV": 0.62, "notes_on_the_results": {"doubts": ["In earlier runs, with structures that HSE06 relaxed itself, its barrier was 0.72 eV, so r²SCAN's may not suit this or the later methods."]}}, {"method": "RPA+ on r²SCAN's orbitals", "program": "dft", "how": "r²SCAN's value, plus the change from r²SCAN to exact exchange with random-phase correlation and a local short-range correction, evaluated once on r²SCAN's orbitals. That is for the whole cell of 64 sites at 500 eV, without the cores' correlation, at the one k-point (½, ½, 0).", "known_error": "It missed 19 measured barriers in covalent semiconductors by 0.11 eV on average (at worst 0.78 too low). Another k-point moved its change by up to 0.24 eV in a test with a small gap, and by 0.03 or less in four others.", "barrier_eV": 0.59, "each_run_with_its_scf": ["17.2 minutes on 32 vCPUs, with 18 GiB", "16.6 minutes on 32 vCPUs, with 18 GiB"]}, {"method": "RPA+ on HSE06's orbitals", "program": "dft", "how": "HSE06's value, plus the change from HSE06 to exact exchange with random-phase correlation and a local short-range correction, evaluated once on HSE06's orbitals. That is for the whole cell of 64 sites at 500 eV, without the cores' correlation, at the one k-point (½, ½, 0).", "known_error": "It missed 20 measured barriers in covalent semiconductors by 0.11 eV on average (at worst 0.77 too low). Other k-points moved its change by up to 0.05 eV in five hops in Si and Ge.", "barrier_eV": 0.6, "each_run_with_its_scf": ["19.1 minutes on 32 vCPUs, with 23 GiB", "18.2 minutes on 32 vCPUs, with 23 GiB"]}, {"method": "CCSD(T) embedded in RPA+", "program": "dft", "how": "The value in RPA+ on HSE06's orbitals, plus the change when coupled cluster with singles, doubles and perturbative triples replaces it for a region around the defect, in the same cell and at the same k-point. It keeps about 8 to 11 virtual natural orbitals for each occupied one, with an MP2 correction for more. The rest of the crystal stays in RPA+.", "known_error": "It missed 20 measured barriers in covalent semiconductors by 0.11 eV on average (at worst 0.73 too low). A larger region or more virtual orbitals moved it by up to 0.03 eV in five simple closed-shell hops.", "why_null": "It wasn't run, since a region of whole shells, with all the nearest neighbours of the atoms that change, would have over about 48 occupied orbitals, the limit that was set for these machines' memory.", "barrier_eV": null}], "structures": {"about": "r²SCAN's places in the smaller cell, in Å, of the atoms near the change, at the minimum and then at the saddle, where like atoms are paired by nearness. The saddle needn't lie beside the minimum, so the arrows needn't show a single hop, and an atom's periodic image may be nearer to the guest than the place that is shown.", "unit_cell_ang": [[5.545, 0.0, 0.0], [0.0, 5.545, 0.0], [0.0, 0.0, 5.545]], "supercell_ang": [[0.0, 0.0, 11.09], [11.09, 0.0, 0.0], [0.0, 11.09, 0.0]], "atoms": ["B 0.00 0.00 0.00 → -0.33 0.40 0.33", "Si 1.53 2.76 -1.53 → 1.80 3.03 -1.80", "Si -1.53 2.76 1.52 → -1.35 2.43 1.35", "Ge 0.00 1.93 0.00 → 0.41 1.94 -0.41", "Si -1.34 -0.49 -1.34 → -1.41 -0.35 -1.21", "Si 1.34 -0.49 1.34 → 1.21 -0.35 1.41", "Ge -2.85 3.99 -0.03 → -2.76 3.87 -0.02", "Ge -0.03 4.00 -2.85 → -0.05 4.06 -2.92", "Ge 2.85 3.99 0.02 → 2.92 4.06 0.04", "Ge 0.03 3.99 2.85 → 0.01 3.87 2.76", "Ge 2.77 1.12 -2.77 → 2.85 1.13 -2.85", "Ge -2.77 1.12 2.77 → -2.76 1.05 2.76"]}, "run_times": ["r²SCAN single point, in the DFT code, 2 runs (65 atoms): 20 to 21 s each on 16 vCPUs (AMD EPYC).", "HSE06 single point, in the DFT code, 2 runs (65 atoms): 114 to 192 s each on 16 vCPUs (AMD EPYC).", "RPA+ single point on r²SCAN's orbitals, in the DFT code, 2 runs (65 atoms): 1,000 to 1,036 s each on 32 vCPUs (AMD EPYC).", "RPA+ single point on HSE06's orbitals, in the DFT code, 2 runs (65 atoms): 1,095 to 1,146 s each on 32 vCPUs (AMD EPYC)."]}